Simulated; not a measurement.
{"formula": "Y4Pd12Si", "space_group": "Im-3m", "property": "Bader charges", "method": {"name": "r²SCAN, with Bader's analysis of the density", "program": "our DFT code", "known_error": "In our tests on over 100 crystals, our DFT code's and VASP's mean charges of an element differed by 0.01 e in the median, and by about 0.3 e at most, in perchlorates, where our DFT code's match a calculation with all the electrons."}, "notes": ["Sites are numbered by element in the order of the structure's list, and are given only where an element's atoms differ by 0.05 e or more.", "A Bader charge is not an oxidation state: in a salt it's usually smaller, and in an alloy it also counts how the atoms share the space.", "Our own script averages the atoms' charges, and gives any maximum of the density on a bond between two like atoms of a non-metal or metalloid to those atoms.", "Electrons between the atoms, as in an electride, count as an atom's unless the density has a maximum there."], "structure": {"cell": {"a": 8.36}, "sites": [["Y", "8c", 0.25, 0.25, 0.25], ["Pd", "12d", 0.25, 0, 0.5], ["Pd", "12e", 0.2781, 0, 0], ["Si", "2a", 0, 0, 0]], "relaxed_in": "r²SCAN", "starting_structure": "a guess, made by putting other elements into another crystal's structure, and relaxing or resizing it with learned potentials"}, "values": {"mean_charges_e": {"Y": 1.78, "Pd": -0.69, "Si": 1.18}, "charges_of_unlike_sites_e": {"Pd1": -0.59, "Pd2": -0.79}, "mean_basin_volumes_Å3": {"Y": 13.7, "Pd": 19.0, "Si": 9.2}}, "ground_state": {"method": "r²SCAN", "program": "our DFT code", "energy_above_hull_meV_per_atom": 0, "magnetic_order": "none"}, "run_times": {"this_property": ["Our DFT code, r²SCAN single point with Bader charges (17 atoms, 9×9×9 k-mesh): 11 s on 16 vCPUs (AMD EPYC)."]}}